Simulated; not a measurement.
{"material": "Cmc2₁ Si₂N₂O(100) on Pnma TaVO₅(100)", "family": "junctions of semiconductors and insulators", "design": {"substrate": "TaVO5", "film": "Si2N2O", "fit": 1}, "method": "One abrupt interface between two stoichiometric slabs in vacuum, at 0 K, with the film strained to the substrate. Indices are on the axes of each space group's standard setting. Each crystal was relaxed beforehand in r²SCAN+rVV10 in VASP. The learned potential PET-MAD ranked its faces and endings, and with D3 chose the arrangement, and but for magnetic metals and some other magnets set the film's thinning and inner displacements and each slab's far face, which DFT holds as they are. r²SCAN+rVV10 in our DFT code (PAW, 480 eV, dipole correction) relaxed up to 6 Å on each side of the interface, and the same atoms of each slab alone, for up to three pairs of endings. The values are those of the pair with the highest work of separation less the cost of its two cuts, which is the potential's less what the bare slabs gain in DFT. That pair's bare film is then compared, by its shape, with a table, made once beforehand, of the substrates that this library's calculations relaxed for the same cut of its face. Here the most like of them lies clearly above the lowest in a cell that tiles this one, of those with no more paired anions. So the film is also started from that lowest slab, strained to fit, and relaxed and run in the same way as the search's. It ends 0.39 J/m² lower, so the work of separation, the film's bare levels and the dipole are that film's. The field that carries the film's band edges to the interface in the joined cell is still fitted with the search's own film. Band edges are those of the unstrained bulk crystals in HSE06, plus any spin–orbit shift, lined up by the atoms' potentials in each slab's middle, and followed to the interface along any field there. The spin–orbit shifts of TaVO₅ are from r²SCAN in VASP.", "check_against_measurements": {"summary": "The valence offsets were compared with published measurements on 103 pairs, whatever face was measured, and the conduction offsets on 40, many of them derived from measured gaps. They were 0.91 and 0.93 eV off (root mean square). Half of the valence offsets were within 0.38 eV, but 19 missed by over 1 eV, and the worst by 3.9 eV. Sorted afterwards, those with a face that is said to be made neutral by a partly filled plane, or with a warning of a field, did no better than predicting no change, and those with a gap of over 6 eV were about 1.2 eV off. The work and the dipole are unchecked. About a fifth of the library was added after this comparison: most of its magnets, ordered alloys and semimetals, every crystal of over 24 atoms, and those with Pr, Nd or a noble gas.", "properties": {"valence offset": {"bar": "missed, with a mean error in a change of 0.92 eV, against a bar of 0.35 and 1.76 for predicting no change", "least_change_taken_as_resolved": "0.95 eV"}, "conduction offset": {"bar": "missed, with a mean error in a change of 0.70 eV, against a bar of 0.35 and 1.42 for predicting no change", "least_change_taken_as_resolved": "0.95 eV"}}}, "warnings": ["Only those faces of TaVO₅ that have small cells were tried, so it may have one of lower energy.", "Nothing tests how far the two crystals would react in time, or whether this interface could be grown. Other faces, endings or oxygen contents can give very different values."], "caution": "Some of these results are doubtful; see the notes after them.", "substrate": {"formula": "TaVO5", "space_group": "Pnma", "lattice_lengths_A": [11.886, 5.54, 6.951], "face": "(100)", "cells_in_the_ending": 1, "outer_planes_before_relaxing": "O, V at 1.7 Å, O₂ at 2.1 Å, TaO at 2.7 Å", "on_the_relaxed_bare_face": "each element's outermost atom lies at a depth of 0.0 Å for O, 1.5 Å for V and 2.8 Å for Ta", "hse06_gap_eV": 3.5, "r2scan_rvv10_gap_without_spin_orbit_coupling_eV": 2.52, "spin_orbit_coupling_included": true, "bare_ionisation_energy_eV": 9.42, "bare_electron_affinity_eV": 5.92}, "film": {"formula": "Si2N2O", "space_group": "Cmc2_1", "lattice_lengths_A": [8.874, 5.489, 4.849], "face": "(100)", "cells_in_the_ending": 1, "outer_planes_before_relaxing": "O, Si₂ at 1.6 Å, N₂ at 1.9 Å, N₂ at 2.5 Å (the cut goes through a plane of O₂, and leaves it partly filled, with O)", "on_the_relaxed_bare_face": "each element's outermost atom lies at a depth of 0.0 Å for O, 1.2 Å for Si and 1.4 Å for N", "note": "The lattice lengths are the unstrained crystal's, and the bare levels the strained film's.", "hse06_gap_eV": 6.65, "r2scan_rvv10_gap_without_spin_orbit_coupling_eV": 5.54, "spin_orbit_coupling_included": false, "bare_ionisation_energy_eV": 8.01, "bare_electron_affinity_eV": 1.36}, "fit": "3 cells of Si₂N₂O(100) on 2 of TaVO₅(100), with [010] along [010], in 77.0 Å² and 262 atoms; the film is strained by +0.9% and −4.4% in the plane and +0.6% along its normal", "values": {"valence_offset_eV": 0.31, "conduction_offset_eV": 3.47, "work_of_separation_J_per_m2": 1.75, "shortest_distance_across_A": 1.61, "interface_dipole_eV": -1.1, "alignment": "staggered (type II), with the lower conduction edge in TaVO₅ and the higher valence edge in Si₂N₂O"}, "standard_errors": {}, "definitions": {"valence_offset_eV": "The film's valence edge less the substrate's.", "conduction_offset_eV": "The film's conduction edge less the substrate's.", "work_of_separation_J_per_m2": "The energy to part the interface into two relaxed slabs, with the film still strained.", "shortest_distance_across_A": "The shortest distance between an atom of the substrate and one of the film.", "interface_dipole_eV": "How far joining raises the film's levels against the substrate's, from where a common vacuum level puts them."}, "search": ["the learned potential PET-MAD, with D3's dispersion, relaxed 32 placings, and has a work of separation of 2.08 J/m² for this one, against its own bare slabs", "TaVO₅ ends, before relaxing and in one cell of its face, in O, V at 1.7 Å, O₂ at 2.1 Å, TaO at 2.7 Å", "Si₂N₂O ends, before relaxing and in one cell of its face, in O, Si₂ at 1.6 Å, N₂ at 1.9 Å, N₂ at 2.5 Å (the cut goes through a plane of O₂, and leaves it partly filled, with O)"], "other_endings": [], "bonding": "shortest distance across 1.61 Å (Si–O, the film's atom first); contacts within 1.17 times their covalent radii and 0.7 Å of both atoms' shortest: Si–O 2.6 per nm² at 1.61–1.62 Å, O–Ta 2.6 per nm² at 1.99 Å", "structure": {"cell_A": [[5.54, 0.0, 0.0], [0.0, 13.902, 0.0], [0.0, 0.0, 60.48]], "symbols": "O V O O O Ta O O Ta O O O V O O V O O O Ta O O Ta O O O V O O V O O O Ta O O Ta O O O V O O V O O O Ta O O Ta O O O V O O V O O O Ta O O Ta O O O V O O V O O O Ta O O Ta O O O V O O V O O O Ta O O Ta O O O V O O V O O O Ta O O Ta O O O V O O Si Si N N N N Si Si O O Si Si N N N N Si Si O O Si Si N N N N Si Si O O Si Si N N N N Si Si O O Si Si N N N N Si Si O O Si Si N N N N Si Si O O Si Si N N N N Si Si O O Si Si N N N N Si Si O O Si Si N N N N Si Si O O Si Si N N N N Si Si O O Si Si N N N N Si Si O O Si Si N N N N Si Si O O Si Si N N N N Si Si O O Si Si N N N N Si Si O O Si Si N N N N Si Si O", "substrate_atoms": 112, "positions_from_the_learned_potential_A": [[4.16, 6.66, 7.11], [4.14, 0.3, 8.57], [0.03, 1.33, 8.8], [2.7, 1.31, 8.77], [4.15, 5.91, 9.74], [1.38, 2.15, 9.88], [0.05, 3.51, 10.3], [2.74, 3.49, 10.28], [4.15, 4.49, 11.04], [1.39, 1.11, 11.38], [5.53, 5.71, 12.04], [2.74, 5.68, 12.03], [1.38, 6.56, 12.35], [4.15, 3.55, 12.82], [1.38, 0.18, 13.94], [4.15, 3.28, 14.53], [0.01, 2.4, 14.92], [2.76, 2.4, 14.92], [4.15, 4.74, 15.41], [1.38, 1.1, 15.67], [0.0, 0.0, 16.37], [2.77, 0.0, 16.37], [4.15, 5.85, 17.06], [1.38, 2.21, 17.32], [5.53, 4.56, 17.82], [2.78, 4.56, 17.82], [1.38, 3.67, 18.2], [4.15, 6.77, 18.79], [1.38, 3.3, 19.89], [4.15, 0.19, 20.47], [0.01, 1.08, 20.86], [2.76, 1.08, 20.86], [4.15, 5.68, 21.36], [1.38, 2.38, 21.62], [0.0, 3.48, 22.31], [2.77, 3.48, 22.31], [4.15, 4.57, 23.0], [1.38, 1.27, 23.26], [5.53, 5.87, 23.76], [2.78, 5.87, 23.76], [1.38, 6.76, 24.15], [4.15, 3.65, 24.73], [1.45, 13.9, 25.86], [4.1, 3.18, 26.35], [5.21, 1.94, 26.4], [2.54, 2.55, 26.6], [4.55, 4.62, 27.28], [1.34, 1.11, 27.38], [0.08, 13.9, 28.34], [2.86, 0.44, 28.28], [4.23, 5.69, 28.87], [0.7, 2.56, 28.57], [0.48, 4.92, 29.76], [2.98, 4.01, 29.06], [1.47, 3.6, 29.63], [1.63, 2.53, 31.05], [4.16, 13.61, 7.11], [4.14, 7.25, 8.57], [0.03, 8.28, 8.8], [2.7, 8.26, 8.77], [4.15, 12.87, 9.74], [1.38, 9.1, 9.88], [0.05, 10.46, 10.3], [2.74, 10.44, 10.28], [4.15, 11.44, 11.04], [1.39, 8.06, 11.38], [5.53, 12.66, 12.04], [2.74, 12.63, 12.03], [1.38, 13.51, 12.35], [4.15, 10.5, 12.82], [1.38, 7.13, 13.94], [4.15, 10.23, 14.53], [0.01, 9.35, 14.92], [2.76, 9.35, 14.92], [4.15, 11.7, 15.41], [1.38, 8.05, 15.67], [0.0, 6.95, 16.37], [2.77, 6.95, 16.37], [4.15, 12.8, 17.06], [1.38, 9.16, 17.32], [5.53, 11.51, 17.82], [2.78, 11.51, 17.82], [1.38, 10.62, 18.2], [4.15, 13.72, 18.79], [1.38, 10.25, 19.89], [4.15, 7.15, 20.47], [0.01, 8.03, 20.86], [2.76, 8.03, 20.86], [4.15, 12.63, 21.36], [1.38, 9.33, 21.62], [0.0, 10.43, 22.31], [2.77, 10.43, 22.31], [4.15, 11.53, 23.0], [1.38, 8.22, 23.26], [5.53, 12.82, 23.76], [2.78, 12.82, 23.76], [1.38, 13.71, 24.15], [4.15, 10.6, 24.73], [1.4, 7.17, 25.86], [4.21, 10.31, 26.45], [0.1, 9.45, 26.86], [2.9, 9.31, 26.92], [4.16, 11.85, 27.2], [1.43, 8.05, 27.61], [5.5, 7.03, 28.32], [2.78, 6.81, 28.37], [4.09, 12.99, 28.92], [1.42, 9.23, 29.23], [5.22, 11.48, 29.52], [2.37, 11.84, 29.01], [1.24, 10.86, 29.74], [1.56, 11.23, 31.4], [4.51, 11.66, 53.37], [4.79, 7.39, 51.92], [0.91, 9.8, 51.38], [4.99, 9.05, 51.36], [0.88, 11.42, 51.35], [3.68, 11.42, 50.67], [2.26, 9.07, 50.76], [3.8, 9.78, 50.38], [2.13, 7.42, 50.37], [1.71, 11.78, 48.82], [4.1, 9.42, 48.82], [2.07, 7.43, 47.27], [3.76, 9.75, 47.27], [2.22, 9.08, 46.92], [3.62, 11.4, 46.91], [0.85, 11.4, 46.28], [4.99, 9.08, 46.27], [0.99, 9.75, 45.92], [4.84, 7.43, 45.92], [4.5, 11.77, 44.36], [1.35, 9.45, 44.36], [4.84, 7.43, 42.8], [0.99, 9.75, 42.81], [4.99, 9.08, 42.45], [0.85, 11.4, 42.45], [3.62, 11.4, 41.81], [2.22, 9.08, 41.81], [3.76, 9.75, 41.46], [2.08, 7.43, 41.46], [1.73, 11.77, 39.9], [4.12, 9.45, 39.9], [2.07, 7.43, 38.34], [3.76, 9.75, 38.34], [2.22, 9.08, 37.99], [3.62, 11.4, 37.99], [0.85, 11.4, 37.35], [4.99, 9.08, 37.35], [0.99, 9.75, 37.0], [4.84, 7.43, 36.99], [4.41, 11.82, 35.47], [1.4, 9.32, 35.5], [4.92, 7.47, 33.93], [1.01, 9.79, 34.0], [5.04, 9.11, 33.63], [0.95, 11.46, 33.86], [3.72, 11.38, 32.92], [2.28, 9.14, 33.05], [3.88, 9.73, 32.43], [2.22, 7.52, 33.0], [4.14, 9.23, 30.99], [4.51, 7.03, 53.37], [4.79, 2.76, 51.92], [0.91, 5.16, 51.38], [4.99, 4.41, 51.36], [0.88, 6.79, 51.35], [3.68, 6.79, 50.67], [2.26, 4.44, 50.76], [3.8, 5.14, 50.38], [2.13, 2.78, 50.37], [1.71, 7.15, 48.82], [4.1, 4.78, 48.82], [2.07, 2.8, 47.27], [3.76, 5.12, 47.27], [2.22, 4.45, 46.92], [3.62, 6.77, 46.91], [0.85, 6.77, 46.28], [4.99, 4.45, 46.27], [0.99, 5.12, 45.92], [4.84, 2.8, 45.92], [4.5, 7.13, 44.36], [1.35, 4.81, 44.36], [4.84, 2.8, 42.8], [0.99, 5.12, 42.81], [4.99, 4.45, 42.45], [0.85, 6.77, 42.45], [3.62, 6.77, 41.81], [2.22, 4.45, 41.81], [3.76, 5.12, 41.46], [2.08, 2.8, 41.46], [1.73, 7.13, 39.9], [4.12, 4.81, 39.9], [2.07, 2.8, 38.34], [3.76, 5.12, 38.34], [2.22, 4.45, 37.99], [3.62, 6.77, 37.99], [0.85, 6.77, 37.35], [4.99, 4.45, 37.35], [0.99, 5.12, 37.0], [4.84, 2.8, 36.99], [4.57, 7.08, 35.46], [1.29, 4.83, 35.41], [4.88, 2.74, 33.8], [1.03, 5.02, 33.81], [5.06, 4.39, 33.31], [0.87, 6.71, 33.47], [3.65, 6.75, 33.07], [2.34, 4.41, 32.9], [3.8, 5.17, 32.4], [2.15, 2.75, 32.55], [3.88, 5.52, 30.84], [4.51, 2.39, 53.37], [4.79, 12.02, 51.92], [0.91, 0.53, 51.38], [4.99, 13.68, 51.36], [0.88, 2.16, 51.35], [3.68, 2.16, 50.67], [2.26, 13.7, 50.76], [3.8, 0.51, 50.38], [2.13, 12.05, 50.37], [1.71, 2.51, 48.82], [4.1, 0.15, 48.82], [2.07, 12.07, 47.27], [3.76, 0.48, 47.27], [2.22, 13.72, 46.92], [3.62, 2.13, 46.91], [0.85, 2.13, 46.28], [4.99, 13.72, 46.27], [0.99, 0.48, 45.92], [4.84, 12.07, 45.92], [4.5, 2.5, 44.36], [1.35, 0.18, 44.36], [4.84, 12.07, 42.8], [0.99, 0.48, 42.81], [4.99, 13.72, 42.45], [0.85, 2.13, 42.45], [3.62, 2.13, 41.81], [2.22, 13.72, 41.81], [3.76, 0.48, 41.46], [2.08, 12.07, 41.46], [1.73, 2.5, 39.9], [4.12, 0.18, 39.9], [2.07, 12.07, 38.34], [3.76, 0.48, 38.34], [2.22, 13.72, 37.99], [3.62, 2.13, 37.99], [0.85, 2.13, 37.35], [4.99, 13.72, 37.35], [0.99, 0.48, 37.0], [4.84, 12.07, 36.99], [4.51, 2.57, 35.4], [1.34, 0.15, 35.45], [4.89, 12.08, 33.93], [1.05, 0.44, 33.86], [5.04, 13.7, 33.45], [0.94, 2.12, 33.6], [3.71, 2.04, 32.75], [2.26, 13.66, 32.86], [3.82, 0.35, 32.33], [2.14, 11.98, 32.71], [4.02, 13.75, 30.8]], "relaxed_positions_A": [[4.16, 6.66, 7.11], [4.14, 0.3, 8.57], [0.03, 1.33, 8.8], [2.7, 1.31, 8.77], [4.15, 5.91, 9.74], [1.38, 2.15, 9.88], [0.05, 3.51, 10.3], [2.74, 3.49, 10.28], [4.15, 4.49, 11.04], [1.39, 1.11, 11.38], [5.53, 5.71, 12.04], [2.74, 5.68, 12.03], [1.38, 6.56, 12.35], [4.15, 3.55, 12.82], [1.38, 0.18, 13.94], [4.15, 3.28, 14.53], [0.01, 2.4, 14.92], [2.76, 2.4, 14.92], [4.15, 4.74, 15.41], [1.38, 1.1, 15.67], [0.0, 0.0, 16.37], [2.77, 0.0, 16.37], [4.15, 5.85, 17.06], [1.38, 2.21, 17.32], [5.53, 4.56, 17.82], [2.78, 4.56, 17.82], [1.38, 3.67, 18.2], [4.15, 6.77, 18.79], [1.38, 3.3, 19.89], [4.15, 0.19, 20.47], [0.01, 1.08, 20.86], [2.76, 1.08, 20.86], [4.15, 5.68, 21.36], [1.38, 2.38, 21.62], [0.0, 3.48, 22.31], [2.77, 3.48, 22.31], [4.15, 4.57, 23.0], [1.38, 1.27, 23.26], [5.53, 5.87, 23.76], [2.78, 5.87, 23.76], [1.38, 6.76, 24.15], [4.15, 3.65, 24.73], [1.45, 13.92, 25.85], [4.08, 3.18, 26.36], [5.19, 1.93, 26.41], [2.51, 2.56, 26.6], [4.56, 4.62, 27.28], [1.31, 1.11, 27.4], [0.06, 13.89, 28.34], [2.84, 0.44, 28.28], [4.23, 5.69, 28.88], [0.69, 2.56, 28.57], [0.48, 4.94, 29.76], [2.98, 4.0, 29.04], [1.47, 3.6, 29.63], [1.65, 2.53, 31.03], [4.16, 13.61, 7.11], [4.14, 7.25, 8.57], [0.03, 8.28, 8.8], [2.7, 8.26, 8.77], [4.15, 12.87, 9.74], [1.38, 9.1, 9.88], [0.05, 10.46, 10.3], [2.74, 10.44, 10.28], [4.15, 11.44, 11.04], [1.39, 8.06, 11.38], [5.53, 12.66, 12.04], [2.74, 12.63, 12.03], [1.38, 13.51, 12.35], [4.15, 10.5, 12.82], [1.38, 7.13, 13.94], [4.15, 10.23, 14.53], [0.01, 9.35, 14.92], [2.76, 9.35, 14.92], [4.15, 11.7, 15.41], [1.38, 8.05, 15.67], [0.0, 6.95, 16.37], [2.77, 6.95, 16.37], [4.15, 12.8, 17.06], [1.38, 9.16, 17.32], [5.53, 11.51, 17.82], [2.78, 11.51, 17.82], [1.38, 10.62, 18.2], [4.15, 13.72, 18.79], [1.38, 10.25, 19.89], [4.15, 7.15, 20.47], [0.01, 8.03, 20.86], [2.76, 8.03, 20.86], [4.15, 12.63, 21.36], [1.38, 9.33, 21.62], [0.0, 10.43, 22.31], [2.77, 10.43, 22.31], [4.15, 11.53, 23.0], [1.38, 8.22, 23.26], [5.53, 12.82, 23.76], [2.78, 12.82, 23.76], [1.38, 13.71, 24.15], [4.15, 10.6, 24.73], [1.4, 7.17, 25.84], [4.21, 10.3, 26.45], [0.1, 9.45, 26.86], [2.89, 9.32, 26.9], [4.16, 11.84, 27.2], [1.42, 8.04, 27.62], [5.5, 7.02, 28.29], [2.78, 6.81, 28.36], [4.07, 12.98, 28.93], [1.42, 9.21, 29.22], [5.21, 11.47, 29.52], [2.35, 11.83, 28.98], [1.23, 10.84, 29.73], [1.58, 11.23, 31.37], [4.5, 11.63, 53.36], [4.79, 7.35, 51.91], [0.91, 9.76, 51.38], [4.99, 9.01, 51.36], [0.87, 11.39, 51.34], [3.68, 11.39, 50.66], [2.26, 9.03, 50.76], [3.79, 9.74, 50.37], [2.13, 7.38, 50.37], [1.71, 11.74, 48.82], [4.1, 9.38, 48.82], [2.07, 7.4, 47.26], [3.76, 9.71, 47.26], [2.22, 9.05, 46.91], [3.62, 11.36, 46.9], [0.85, 11.36, 46.27], [4.98, 9.05, 46.26], [0.99, 9.71, 45.91], [4.84, 7.4, 45.91], [4.5, 11.73, 44.36], [1.35, 9.41, 44.36], [4.84, 7.4, 42.8], [0.99, 9.71, 42.8], [4.99, 9.05, 42.45], [0.85, 11.36, 42.44], [3.62, 11.36, 41.81], [2.21, 9.05, 41.8], [3.76, 9.71, 41.45], [2.07, 7.4, 41.45], [1.73, 11.73, 39.89], [4.12, 9.41, 39.9], [2.07, 7.4, 38.34], [3.76, 9.71, 38.34], [2.22, 9.05, 37.99], [3.62, 11.36, 37.98], [0.85, 11.36, 37.35], [4.98, 9.05, 37.34], [0.99, 9.71, 36.99], [4.84, 7.4, 36.99], [4.41, 11.78, 35.45], [1.4, 9.29, 35.49], [4.91, 7.45, 33.93], [1.01, 9.76, 33.99], [5.04, 9.09, 33.62], [0.95, 11.43, 33.83], [3.72, 11.35, 32.9], [2.28, 9.11, 33.01], [3.89, 9.7, 32.4], [2.21, 7.5, 33.0], [4.17, 9.24, 30.96], [4.5, 6.99, 53.36], [4.79, 2.72, 51.91], [0.91, 5.13, 51.38], [4.99, 4.38, 51.36], [0.87, 6.75, 51.34], [3.68, 6.75, 50.66], [2.26, 4.4, 50.76], [3.79, 5.11, 50.37], [2.13, 2.74, 50.37], [1.71, 7.11, 48.82], [4.1, 4.75, 48.82], [2.07, 2.76, 47.26], [3.76, 5.08, 47.26], [2.22, 4.41, 46.91], [3.62, 6.73, 46.9], [0.85, 6.73, 46.27], [4.98, 4.41, 46.26], [0.99, 5.08, 45.91], [4.84, 2.76, 45.91], [4.5, 7.1, 44.36], [1.35, 4.78, 44.36], [4.84, 2.76, 42.8], [0.99, 5.08, 42.8], [4.99, 4.41, 42.45], [0.85, 6.73, 42.44], [3.62, 6.73, 41.81], [2.21, 4.41, 41.8], [3.76, 5.08, 41.45], [2.07, 2.76, 41.45], [1.73, 7.1, 39.89], [4.12, 4.78, 39.9], [2.07, 2.76, 38.34], [3.76, 5.08, 38.34], [2.22, 4.41, 37.99], [3.62, 6.73, 37.98], [0.85, 6.73, 37.35], [4.98, 4.41, 37.34], [0.99, 5.08, 36.99], [4.84, 2.76, 36.99], [4.54, 7.05, 35.45], [1.3, 4.78, 35.41], [4.88, 2.72, 33.8], [1.03, 5.0, 33.81], [5.06, 4.36, 33.3], [0.86, 6.68, 33.48], [3.65, 6.73, 33.05], [2.33, 4.39, 32.89], [3.8, 5.15, 32.4], [2.15, 2.73, 32.54], [3.87, 5.49, 30.83], [4.5, 2.36, 53.36], [4.79, 11.99, 51.91], [0.91, 0.49, 51.38], [4.99, 13.65, 51.36], [0.87, 2.12, 51.34], [3.68, 2.12, 50.66], [2.26, 13.67, 50.76], [3.79, 0.47, 50.37], [2.13, 12.01, 50.37], [1.71, 2.47, 48.82], [4.1, 0.11, 48.82], [2.07, 12.03, 47.26], [3.76, 0.45, 47.26], [2.22, 13.68, 46.91], [3.62, 2.09, 46.9], [0.85, 2.09, 46.27], [4.98, 13.68, 46.26], [0.99, 0.44, 45.91], [4.84, 12.03, 45.91], [4.5, 2.46, 44.36], [1.35, 0.14, 44.36], [4.84, 12.03, 42.8], [0.99, 0.45, 42.8], [4.99, 13.68, 42.45], [0.85, 2.09, 42.44], [3.62, 2.09, 41.81], [2.21, 13.68, 41.8], [3.76, 0.44, 41.45], [2.07, 12.03, 41.45], [1.73, 2.46, 39.89], [4.12, 0.14, 39.9], [2.07, 12.03, 38.34], [3.76, 0.45, 38.34], [2.22, 13.68, 37.99], [3.62, 2.09, 37.98], [0.85, 2.09, 37.35], [4.98, 13.68, 37.34], [0.99, 0.44, 36.99], [4.84, 12.03, 36.99], [4.5, 2.53, 35.39], [1.34, 0.12, 35.43], [4.88, 12.05, 33.92], [1.04, 0.42, 33.86], [5.04, 13.67, 33.43], [0.94, 2.09, 33.58], [3.71, 2.01, 32.73], [2.26, 13.64, 32.84], [3.82, 0.33, 32.33], [2.14, 11.95, 32.71], [4.01, 13.72, 30.78]], "largest_force_eV_per_A": 0.072}, "notes_on_the_results": {"warnings": ["Alone, the slab of Si₂N₂O has states deep in its gap, as a face that isn't fully reconstructed does. Its bare levels, the dipole and the work may therefore be far from a real surface's, and so may the line-up where the crystals hardly bond.", "Alone, the slab of Si₂N₂O has rearranged, moving an atom of O by 1.5 Å. Its bare levels are that slab's, and the work is measured against it.", "The joined cell is the search's own, and wasn't started again from the lower bare film, so it may not be the lowest. A lower one would have a higher work, and could have another line-up and dipole.", "The comparison with measurements had each search's own bare slabs and joined cell, so it doesn't test a work that is found this way."]}, "run_times": ["structure search with the learned potential PET-MAD and D3 (262 atoms): 865 s on 16 vCPUs (AMD EPYC).", "r²SCAN+rVV10 potentials and edges of a bulk crystal in our DFT code, 2 runs (10 to 28 atoms): 12 s each on 16 vCPUs (AMD EPYC, Intel Xeon).", "HSE06 band edges of a bulk crystal in our DFT code (28 atoms): 8 s on 60 vCPUs (AMD EPYC).", "HSE06 band edges of a bulk crystal in our DFT code (10 atoms): 7 s on 16 vCPUs (AMD EPYC).", "r²SCAN+rVV10 relaxation of a slab in our DFT code, 3 runs (112 to 262 atoms): 163 to 1,871 s each on 16 vCPUs (AMD EPYC, Intel Xeon).", "r²SCAN+rVV10 single point of a slab in our DFT code, 3 runs (112 to 262 atoms): 101 to 346 s each on 16 vCPUs (Intel Xeon).", "r²SCAN+rVV10 relaxation of the film that starts from the table's slab in our DFT code (150 atoms): 383 s on 16 vCPUs (Intel Xeon).", "r²SCAN+rVV10 single point of the film that starts from the table's slab in our DFT code (150 atoms): 49 s on 16 vCPUs (Intel Xeon).", "HSE06 band edges of TaVO₅, at listed points and over the zone, in our DFT code (28 atoms): 33 s on 16 vCPUs (AMD EPYC).", "HSE06 band edges of Si₂N₂O, at listed points and over the zone, in our DFT code (10 atoms): 11 s on 16 vCPUs (AMD EPYC)."]}